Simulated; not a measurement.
{"material": "P2/c InNbO₄(110) on P-4m2 InGaAs₂(100) [zincblende (110)]", "family": "junctions of semiconductors and insulators", "design": {"substrate": "InGaAs2", "film": "InNbO4", "fit": 1}, "method": "One abrupt interface between two stoichiometric slabs in vacuum, at 0 K, with the film strained to the substrate. Indices are on the axes of each space group's standard setting. Each crystal was relaxed beforehand in r²SCAN+rVV10 in VASP. The learned potential PET-MAD ranked its faces and endings, and with D3 chose the arrangement, and but for magnetic metals and some other magnets set the film's thinning and inner displacements and each slab's far face, which DFT holds as they are. r²SCAN+rVV10 in our DFT code (PAW, 480 eV, dipole correction) relaxed up to 6 Å on each side of the interface, and the same atoms of each slab alone, for up to three pairs of endings. The values are those of the pair with the highest work of separation less the cost of its two cuts, which is the potential's less what the bare slabs gain in DFT. Band edges are those of the unstrained bulk crystals in HSE06, plus any spin–orbit shift from r²SCAN in VASP, lined up by the atoms' potentials in each slab's middle, and followed to the interface along any field there.", "check_against_measurements": {"summary": "The valence offsets were compared with published measurements on 103 pairs, whatever face was measured, and the conduction offsets on 40, many of them derived from measured gaps. They were 0.91 and 0.93 eV off (root mean square). Half of the valence offsets were within 0.38 eV, but 19 missed by over 1 eV, and the worst by 3.9 eV. Sorted afterwards, those with a face that is said to be made neutral by a partly filled plane, or with a warning of a field, did no better than predicting no change, and those with a gap of over 6 eV were about 1.2 eV off. The work and the dipole are unchecked. About a fifth of the library was added after this comparison: most of its magnets, ordered alloys and semimetals, every crystal of over 24 atoms, and those with Pr, Nd or a noble gas.", "properties": {"valence offset": {"bar": "missed, with a mean error in a change of 0.92 eV, against a bar of 0.35 and 1.76 for predicting no change", "least_change_taken_as_resolved": "0.95 eV"}, "conduction offset": {"bar": "missed, with a mean error in a change of 0.70 eV, against a bar of 0.35 and 1.42 for predicting no change", "least_change_taken_as_resolved": "0.95 eV"}}}, "warnings": ["Under this face, InGaAs₂'s ordered cell has planes with unlike shares of In and Ga, where a random alloy's are alike. So its bare levels and the values belong to this ordering and ending, and needn't be the alloy's.", "InGaAs₂ is a small ordered cell, which stands for a crystal whose mixed atoms are usually disordered. Its gap and band edges may differ from a random one's by a few tenths of an eV.", "Nothing tests how far the two crystals would react in time, or whether this interface could be grown. Other faces, endings or oxygen contents can give very different values."], "caution": "Some of these results are doubtful; see the notes after them.", "substrate": {"formula": "InGaAs2", "space_group": "P-4m2", "lattice_lengths_A": [4.129, 4.129, 5.929], "face": "(100)", "cells_in_the_ending": 1, "outer_planes_before_relaxing": "GaAs, InAs at 2.1 Å", "on_the_relaxed_bare_face": "each element's outermost atom lies at a depth of 0.0 Å for As, 0.8 Å for Ga and 2.2 Å for In", "hse06_gap_eV": 0.56, "r2scan_rvv10_gap_without_spin_orbit_coupling_eV": 0.33, "spin_orbit_coupling_included": true, "bare_ionisation_energy_eV": 5.18, "bare_electron_affinity_eV": 4.62}, "film": {"formula": "InNbO4", "space_group": "P2/c", "lattice_lengths_A": [4.849, 5.783, 5.146], "face": "(110)", "cells_in_the_ending": 1, "outer_planes_before_relaxing": "InNbO₂, O₂ at 0.8 Å, O₂ at 2.0 Å, InNbO₂ at 2.7 Å", "on_the_relaxed_bare_face": "each element's outermost atom lies at a depth of 0.0 Å for O, 0.7 Å for In and 0.8 Å for Nb", "note": "The lattice lengths are the unstrained crystal's, and the bare levels the strained film's.", "hse06_gap_eV": 4.87, "r2scan_rvv10_gap_without_spin_orbit_coupling_eV": 3.82, "spin_orbit_coupling_included": true, "bare_ionisation_energy_eV": 8.28, "bare_electron_affinity_eV": 3.41}, "fit": "2 cells of InNbO₄(110) on 3 of InGaAs₂(100), with [1-10] along [011], in 73.4 Å² and 192 atoms; the film is strained by −1.2% and −4.3% in the plane and +3.4% along its normal", "values": {"valence_offset_eV": -2.94, "conduction_offset_eV": 1.37, "work_of_separation_J_per_m2": 0.63, "shortest_distance_across_A": 1.9, "interface_dipole_eV": 0.16, "alignment": "straddling (type I), with the lower conduction edge in InGaAs₂ and the higher valence edge in InGaAs₂"}, "standard_errors": {"valence_offset_eV": 0.1, "conduction_offset_eV": 0.1, "interface_dipole_eV": 0.02, "shortest_distance_across_A": 0.13}, "definitions": {"valence_offset_eV": "The film's valence edge less the substrate's.", "conduction_offset_eV": "The film's conduction edge less the substrate's.", "work_of_separation_J_per_m2": "The energy to part the interface into two relaxed slabs, with the film still strained.", "shortest_distance_across_A": "The shortest distance between an atom of the substrate and one of the film.", "interface_dipole_eV": "How far joining raises the film's levels against the substrate's, from where a common vacuum level puts them.", "standard_errors": "Rough allowances for tied endings, a field in a slab, charge in r²SCAN's bands or a semimetal's gap on the k-mesh. They aren't statistical, and leave out the method's own error."}, "search": ["the learned potential PET-MAD, with D3's dispersion, relaxed 32 placings of 2 pairs of endings, and has a work of separation of 0.53 J/m² for this one", "InGaAs₂ ends, before relaxing and in one cell of its face, in GaAs, InAs at 2.1 Å", "InNbO₄ ends, before relaxing and in one cell of its face, in InNbO₂, O₂ at 0.8 Å, O₂ at 2.0 Å, InNbO₂ at 2.7 Å", "InGaAs₂'s indices are on its ordered cell's axes, and its (100) is the (110) face of its parent zincblende"], "other_endings": ["in the same DFT with InGaAs₂ ending in InAs, GaAs at 2.1 Å, which ranks 0.00 J/m² behind: valence offset −3.14 eV, conduction offset +1.17 eV, dipole +0.20 eV and work of separation 0.63 J/m², with a bare ionisation energy of 4.94 eV for InGaAs₂ and O–In nearest across (its joined cell's furthest atom, of O, moved 1.65 Å; less sure, for a rearranged joined cell and the start of a reaction or of mixing)", "another pair of endings ties with the first, in this ranking or in the potential's alone, so its values could have come first"], "bonding": "shortest distance across 1.90 Å (O–Ga, the film's atom first); contacts within 1.17 times their covalent radii and 0.7 Å of both atoms' shortest: O–Ga 2.7 per nm² at 1.90–1.92 Å, In–As 1.4 per nm² at 2.64 Å, Nb–As 1.4 per nm² at 2.73 Å", "structure": {"cell_A": [[4.129, 5.929, 0.0], [-8.257, 5.929, 0.0], [0.0, 0.0, 57.6]], "symbols": "In As Ga As In As Ga As In As Ga As In As Ga As In As Ga As In As Ga As In As Ga As In As Ga As In As Ga As In As Ga As In As Ga As In As Ga As In As Ga As In As Ga As In As Ga As In As Ga As In As Ga As In As Ga As O O Nb In O O O O In Nb O O O O Nb In O O O O In Nb O O O O Nb In O O O O In Nb O O O O Nb In O O O O In Nb O O O O Nb In O O O O In Nb O O O O Nb In O O O O In Nb O O O O Nb In O O O O In Nb O O O O Nb In O O O O In Nb O O O O Nb In O O O O In Nb O O O O Nb In O O O O In Nb O O", "substrate_atoms": 72, "positions_from_the_learned_potential_A": [[-4.13, 5.51, 7.52], [-2.07, 10.03, 6.88], [-2.06, 8.91, 9.08], [-4.13, 7.53, 9.13], [-4.13, 5.92, 11.22], [-2.06, 10.24, 11.2], [-2.06, 8.89, 13.27], [-4.13, 7.53, 13.27], [-4.13, 5.93, 15.33], [-2.06, 10.26, 15.33], [-2.06, 8.89, 17.4], [-4.13, 7.53, 17.4], [-4.13, 5.93, 19.46], [-2.06, 10.26, 19.46], [-2.06, 8.89, 21.53], [-4.13, 7.53, 21.53], [-4.13, 5.93, 23.59], [-2.06, 10.26, 23.59], [-2.09, 8.89, 25.62], [-4.12, 7.51, 25.64], [-4.14, 5.95, 27.75], [-2.09, 10.3, 27.66], [-2.15, 8.44, 29.2], [-4.15, 7.33, 29.94], [-4.13, 11.44, 7.52], [2.06, 4.1, 6.88], [2.07, 2.98, 9.08], [0.0, 1.6, 9.13], [-4.13, 11.85, 11.22], [2.06, 4.31, 11.2], [2.06, 2.96, 13.27], [0.0, 1.6, 13.27], [0.0, 0.0, 15.33], [2.06, 4.33, 15.33], [2.06, 2.96, 17.4], [0.0, 1.6, 17.4], [0.0, 0.0, 19.46], [2.06, 4.33, 19.46], [2.06, 2.96, 21.53], [0.0, 1.6, 21.53], [0.0, 0.0, 23.59], [2.06, 4.33, 23.59], [-6.15, 8.9, 25.64], [0.03, 1.61, 25.71], [0.07, 0.16, 27.93], [2.19, 4.45, 27.62], [-5.98, 8.95, 29.57], [0.07, 1.94, 29.91], [-0.01, 5.51, 7.52], [-2.07, 4.1, 6.88], [-2.06, 2.98, 9.08], [0.0, 7.53, 9.13], [0.0, 5.92, 11.22], [-2.06, 4.31, 11.2], [-2.06, 2.96, 13.27], [0.0, 7.53, 13.27], [-0.0, 5.93, 15.33], [-2.06, 4.33, 15.33], [-2.06, 2.96, 17.4], [0.0, 7.53, 17.4], [-0.0, 5.93, 19.46], [-2.06, 4.33, 19.46], [-2.06, 2.96, 21.53], [0.0, 7.53, 21.53], [-0.0, 5.93, 23.59], [-2.06, 4.33, 23.59], [-2.08, 2.91, 25.65], [-0.04, 7.49, 25.67], [-0.05, 5.73, 27.64], [-2.16, 4.25, 27.72], [-2.29, 2.8, 29.74], [-0.06, 7.23, 29.74], [1.13, 6.47, 50.67], [-0.57, 2.97, 50.72], [-1.6, 1.59, 49.92], [0.24, 4.74, 50.02], [-0.45, 9.14, 49.55], [-1.65, 5.29, 49.4], [-2.13, 2.3, 48.28], [1.24, 4.47, 48.18], [0.01, 8.64, 47.58], [-2.08, 5.74, 47.7], [-3.67, 4.77, 47.36], [-0.28, 6.63, 47.32], [-1.01, 4.45, 46.52], [2.43, 6.27, 46.42], [0.79, 5.39, 46.14], [-1.18, 2.43, 46.18], [-2.6, 6.64, 45.71], [-3.21, 2.65, 45.54], [0.26, 5.94, 44.45], [-0.39, 1.97, 44.28], [-1.77, 6.15, 43.82], [-3.77, 3.21, 43.85], [-1.27, 8.22, 43.56], [-1.95, 4.12, 43.51], [-2.72, 1.99, 42.64], [0.73, 3.82, 42.59], [-0.89, 2.9, 42.3], [1.24, 5.89, 42.33], [-4.28, 4.14, 41.87], [-0.8, 6.11, 41.71], [-1.4, 3.46, 40.61], [2.08, 5.42, 40.44], [-3.44, 3.68, 39.98], [-1.31, 6.66, 40.01], [-2.93, 5.75, 39.72], [0.51, 7.57, 39.67], [-0.25, 5.44, 38.8], [-0.93, 1.34, 38.75], [1.57, 6.36, 38.46], [-0.43, 3.41, 38.49], [-1.82, 7.6, 38.03], [-2.46, 3.63, 37.87], [1.02, 6.9, 36.75], [0.38, 2.93, 36.58], [-1.03, 7.14, 36.14], [-3.0, 4.2, 36.18], [-0.48, 9.19, 35.88], [-1.19, 5.13, 35.75], [-1.95, 3.0, 34.92], [1.54, 4.77, 34.88], [-0.09, 3.85, 34.61], [2.0, 6.88, 34.74], [-3.57, 5.15, 34.19], [0.09, 7.21, 33.93], [-0.49, 4.39, 32.91], [2.67, 6.39, 32.81], [-2.46, 4.89, 32.5], [-0.51, 7.9, 32.33], [-1.97, 6.81, 32.06], [-3.02, 3.25, 31.46], [-2.99, 9.44, 50.67], [-4.7, 5.93, 50.72], [-5.72, 4.56, 49.92], [-3.89, 7.7, 50.02], [3.68, 6.18, 49.55], [-5.78, 8.25, 49.4], [-6.26, 5.27, 48.28], [-2.89, 7.43, 48.18], [-4.12, 11.6, 47.58], [-6.21, 8.7, 47.7], [0.46, 1.81, 47.36], [-4.4, 9.59, 47.32], [-5.14, 7.42, 46.52], [-1.7, 9.24, 46.42], [-3.34, 8.36, 46.14], [-5.3, 5.39, 46.18], [1.53, 3.68, 45.71], [-7.34, 5.62, 45.54], [-3.87, 8.9, 44.45], [-4.52, 4.93, 44.28], [-5.9, 9.12, 43.82], [-7.9, 6.17, 43.85], [2.86, 5.26, 43.56], [-6.08, 7.09, 43.51], [-6.84, 4.96, 42.64], [-3.4, 6.79, 42.59], [-5.02, 5.87, 42.3], [-2.89, 8.85, 42.33], [-0.15, 1.18, 41.87], [-4.93, 9.07, 41.71], [-5.53, 6.42, 40.61], [-2.05, 8.38, 40.44], [-7.57, 6.64, 39.98], [-5.44, 9.63, 40.01], [1.2, 2.78, 39.72], [-3.62, 10.54, 39.67], [-4.38, 8.41, 38.8], [-5.06, 4.31, 38.75], [-2.56, 9.32, 38.46], [-4.56, 6.38, 38.49], [2.31, 4.63, 38.03], [-6.59, 6.59, 37.87], [-3.09, 9.85, 36.76], [-3.74, 5.91, 36.6], [-5.13, 10.08, 36.17], [-7.13, 7.12, 36.18], [3.63, 6.21, 35.91], [-5.33, 8.05, 35.87], [-6.09, 5.9, 35.0], [-2.62, 7.73, 34.86], [-4.32, 6.9, 34.6], [-2.15, 9.81, 34.69], [0.62, 2.1, 34.13], [-4.2, 9.96, 34.11], [-5.01, 7.37, 32.98], [-1.34, 9.44, 32.77], [-6.97, 7.45, 32.22], [-4.79, 10.71, 32.49], [2.36, 3.72, 31.34], [-7.36, 5.34, 31.77]], "relaxed_positions_A": [[-4.13, 5.51, 7.52], [-2.07, 10.03, 6.88], [-2.06, 8.91, 9.08], [-4.13, 7.53, 9.13], [-4.13, 5.92, 11.22], [-2.06, 10.24, 11.2], [-2.06, 8.89, 13.27], [-4.13, 7.53, 13.27], [-4.13, 5.93, 15.33], [-2.06, 10.26, 15.33], [-2.06, 8.89, 17.4], [-4.13, 7.53, 17.4], [-4.13, 5.93, 19.46], [-2.06, 10.26, 19.46], [-2.06, 8.89, 21.53], [-4.13, 7.53, 21.53], [-4.13, 5.93, 23.59], [-2.06, 10.26, 23.59], [-2.09, 8.89, 25.62], [-4.13, 7.5, 25.65], [-4.11, 5.94, 27.76], [-2.08, 10.29, 27.67], [-2.15, 8.45, 29.24], [-4.14, 7.31, 29.96], [-4.13, 11.44, 7.52], [2.06, 4.1, 6.88], [2.07, 2.98, 9.08], [0.0, 1.6, 9.13], [-4.13, 11.85, 11.22], [2.06, 4.31, 11.2], [2.06, 2.96, 13.27], [0.0, 1.6, 13.27], [0.0, 0.0, 15.33], [2.06, 4.33, 15.33], [2.06, 2.96, 17.4], [0.0, 1.6, 17.4], [0.0, 0.0, 19.46], [2.06, 4.33, 19.46], [2.06, 2.96, 21.53], [0.0, 1.6, 21.53], [0.0, 0.0, 23.59], [2.06, 4.33, 23.59], [-6.15, 8.9, 25.63], [0.03, 1.6, 25.71], [0.08, 0.15, 27.93], [2.2, 4.44, 27.61], [-5.97, 8.93, 29.55], [0.07, 1.94, 29.91], [-0.01, 5.51, 7.52], [-2.07, 4.1, 6.88], [-2.06, 2.98, 9.08], [0.0, 7.53, 9.13], [0.0, 5.92, 11.22], [-2.06, 4.31, 11.2], [-2.06, 2.96, 13.27], [0.0, 7.53, 13.27], [0.0, 5.93, 15.33], [-2.06, 4.33, 15.33], [-2.06, 2.96, 17.4], [0.0, 7.53, 17.4], [0.0, 5.93, 19.46], [-2.06, 4.33, 19.46], [-2.06, 2.96, 21.53], [0.0, 7.53, 21.53], [0.0, 5.93, 23.59], [-2.06, 4.33, 23.59], [-2.08, 2.91, 25.65], [-0.04, 7.49, 25.68], [-0.05, 5.71, 27.62], [-2.15, 4.22, 27.73], [-2.3, 2.75, 29.75], [-0.08, 7.21, 29.73], [1.13, 6.5, 50.67], [-0.58, 2.99, 50.71], [-1.6, 1.62, 49.92], [0.24, 4.76, 50.02], [-0.45, 9.17, 49.54], [-1.66, 5.31, 49.39], [-2.14, 2.33, 48.28], [1.23, 4.49, 48.17], [0.01, 8.66, 47.58], [-2.08, 5.76, 47.69], [-3.67, 4.8, 47.36], [-0.28, 6.65, 47.31], [-1.01, 4.48, 46.52], [2.43, 6.3, 46.41], [0.78, 5.42, 46.13], [-1.18, 2.45, 46.17], [-2.6, 6.67, 45.7], [-3.21, 2.68, 45.53], [0.26, 5.96, 44.44], [-0.39, 1.99, 44.27], [-1.78, 6.18, 43.81], [-3.78, 3.23, 43.84], [-1.27, 8.25, 43.55], [-1.96, 4.15, 43.51], [-2.72, 2.02, 42.63], [0.73, 3.85, 42.58], [-0.9, 2.93, 42.3], [1.23, 5.91, 42.33], [-4.28, 4.17, 41.87], [-0.8, 6.13, 41.7], [-1.41, 3.49, 40.6], [2.07, 5.44, 40.43], [-3.44, 3.7, 39.97], [-1.31, 6.69, 40.0], [-2.93, 5.77, 39.71], [0.51, 7.6, 39.66], [-0.25, 5.47, 38.79], [-0.94, 1.37, 38.74], [1.57, 6.38, 38.46], [-0.43, 3.44, 38.48], [-1.82, 7.62, 38.02], [-2.47, 3.66, 37.86], [1.02, 6.92, 36.75], [0.39, 2.96, 36.58], [-1.02, 7.17, 36.11], [-3.0, 4.23, 36.16], [-0.49, 9.22, 35.88], [-1.18, 5.15, 35.76], [-1.95, 3.01, 34.94], [1.53, 4.79, 34.84], [-0.11, 3.88, 34.58], [2.01, 6.89, 34.71], [-3.55, 5.18, 34.19], [0.08, 7.23, 33.94], [-0.56, 4.41, 32.91], [2.71, 6.42, 32.78], [-2.52, 4.94, 32.42], [-0.5, 7.93, 32.34], [-1.99, 6.87, 32.07], [-3.03, 3.23, 31.46], [-3.0, 9.46, 50.67], [-4.71, 5.96, 50.71], [-5.73, 4.58, 49.92], [-3.89, 7.73, 50.02], [3.68, 6.2, 49.54], [-5.78, 8.28, 49.39], [-6.26, 5.29, 48.28], [-2.9, 7.46, 48.17], [-4.12, 11.63, 47.58], [-6.21, 8.73, 47.69], [0.46, 1.83, 47.36], [-4.41, 9.62, 47.31], [-5.14, 7.44, 46.52], [-1.7, 9.26, 46.41], [-3.34, 8.38, 46.13], [-5.31, 5.42, 46.17], [1.53, 3.7, 45.7], [-7.34, 5.64, 45.53], [-3.87, 8.93, 44.44], [-4.52, 4.96, 44.27], [-5.91, 9.14, 43.81], [-7.91, 6.2, 43.84], [2.86, 5.28, 43.55], [-6.08, 7.11, 43.51], [-6.85, 4.98, 42.63], [-3.4, 6.81, 42.58], [-5.02, 5.89, 42.3], [-2.9, 8.88, 42.33], [-0.16, 1.21, 41.87], [-4.93, 9.1, 41.7], [-5.54, 6.45, 40.6], [-2.06, 8.41, 40.43], [-7.57, 6.67, 39.97], [-5.44, 9.65, 40.0], [1.19, 2.81, 39.71], [-3.62, 10.56, 39.66], [-4.38, 8.43, 38.79], [-5.07, 4.33, 38.74], [-2.56, 9.35, 38.46], [-4.56, 6.4, 38.48], [2.31, 4.66, 38.02], [-6.59, 6.62, 37.86], [-3.1, 9.88, 36.77], [-3.73, 5.94, 36.59], [-5.14, 10.1, 36.14], [-7.14, 7.15, 36.17], [3.62, 6.24, 35.92], [-5.32, 8.07, 35.87], [-6.1, 5.92, 34.99], [-2.63, 7.77, 34.85], [-4.32, 6.93, 34.58], [-2.15, 9.84, 34.66], [0.6, 2.13, 34.14], [-4.2, 9.96, 34.1], [-5.04, 7.37, 32.97], [-1.3, 9.48, 32.77], [-7.01, 7.41, 32.22], [-4.8, 10.7, 32.46], [2.36, 3.74, 31.31], [-7.36, 5.3, 31.73]], "largest_force_eV_per_A": 0.047}, "notes_on_the_results": {"warnings": ["The crystals have begun to react or mix, and the values include that. These atoms have lost at least half of their shortest bonds to their own crystal, and are bonded to the other: 1 O of InNbO₄ (from In to Ga)."]}, "run_times": ["structure search with the learned potential PET-MAD and D3 (192 atoms): 459 s on 16 vCPUs (AMD EPYC).", "r²SCAN+rVV10 potentials and edges of a bulk crystal in our DFT code, 2 runs (4 to 12 atoms): 6 to 7 s each on 16 vCPUs (AMD EPYC).", "HSE06 band edges of a bulk crystal in our DFT code, 2 runs (4 to 12 atoms): 7 to 10 s each on 16 vCPUs (AMD EPYC).", "r²SCAN+rVV10 relaxation of a slab in our DFT code, 5 runs (72 to 192 atoms): 78 to 744 s each on 16 vCPUs (AMD EPYC).", "r²SCAN+rVV10 single point of a slab in our DFT code, 5 runs (72 to 192 atoms): 68 to 385 s each on 16 vCPUs (AMD EPYC)."]}